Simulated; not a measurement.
{"series": "Light impurities in NbSi₂, at Si vacancies", "what_changes": "the guest", "about": "These values are gathered from the members' own records, and the series may have further members that aren't given here. A pair of members is compared in the methods that have both. The methods disagree on it if two put it in opposite orders, each by more than any stated margin, and it's otherwise too close to tell if one is within that margin. Signs are counted likewise. A percentage is null where the mean size is within the margin. Agreement between methods doesn't show that they're right.", "quantities": [{"quantity": "the static solution energy from the guest's element, with the removed atom going to its own pure element, in eV", "methods_and_checks": ["Calculated in VASP, in an ideal crystal, at r²SCAN's structures, which began from learned potentials' searches. The other methods are single points. We found no sound measurement for this sort of guest and host, so these values are unchecked."], "members": [{"member": "H", "note": "The guest's element is taken as H₂ gas.", "r²SCAN": 2.33, "r²SCAN+rVV10": 2.42, "PBEsol": 2.52, "RPBE": 2.37}, {"member": "He", "note": "The guest's element is taken as He gas.", "r²SCAN": 4.11, "r²SCAN+rVV10": 4.22, "PBEsol": 4.39, "RPBE": 4.1}, {"member": "B", "note": "The guest's element is taken as α-rhombohedral B.", "r²SCAN": 1.65, "r²SCAN+rVV10": 1.68, "PBEsol": 1.78, "RPBE": 1.61}, {"member": "C", "note": "The guest's element is taken as diamond, which is not its standard state.", "r²SCAN": 3.34, "r²SCAN+rVV10": 3.46, "PBEsol": 3.83, "RPBE": 3.39}, {"member": "N", "note": "The guest's element is taken as N₂ gas.", "r²SCAN": 2.7, "r²SCAN+rVV10": 2.68, "PBEsol": 2.79, "RPBE": 2.99}, {"member": "O", "note": "The guest's element is taken as O₂ gas.", "r²SCAN": 0.38, "r²SCAN+rVV10": 0.38, "PBEsol": 0.71, "RPBE": 0.8}, {"member": "P", "note": "The guest's element is taken as P₂ gas, which is not its standard state.", "r²SCAN": -1.09, "r²SCAN+rVV10": -1.26, "PBEsol": -1.27, "RPBE": -0.7}, {"member": "S", "note": "The guest's element is taken as S₂ gas, which is not its standard state. In the lowest interstitial at least one of the host's atoms has left its own site, which may take a high barrier. The values assume that such an atom stays near, though it may go off altogether and leave the guest with a vacancy. By the quicker settings, the guest in the undisturbed crystal lies about 0.5 eV higher, and would have a higher solution energy, a stronger binding to vacancies and perhaps a lower barrier, by up to that much. Its own record lists a doubt.", "r²SCAN": -0.04, "r²SCAN+rVV10": -0.21, "PBEsol": -0.28, "RPBE": 0.34}, {"member": "Cl", "note": "The guest's element is taken as Cl₂ gas. In the lowest interstitial at least one of the host's atoms has left its own site, which may take a high barrier. The values assume that such an atom stays near, though it may go off altogether and leave the guest with a vacancy. Its own record lists a doubt.", "r²SCAN": 2.26, "r²SCAN+rVV10": 2.12, "PBEsol": 2.23, "RPBE": 2.69}, {"member": "Ar", "note": "The guest's element is taken as Ar gas. In the lowest interstitial at least one of the host's atoms has left its own site, which may take a high barrier. The values assume that such an atom stays near, though it may go off altogether and leave the guest with a vacancy. Its own record lists a doubt.", "r²SCAN": 7.66, "r²SCAN+rVV10": 7.56, "PBEsol": 7.53, "RPBE": 7.92}], "agreement": {"margin": 0.03, "all methods": {"on_each_member's_sign": {"agree": 9, "disagree": 1}, "on_each_pair's_order": {"agree": 44, "disagree": 1}}, "r²SCAN+rVV10 against r²SCAN": {"on_each_member's_sign": {"agree": 10, "disagree": 0}, "on_each_pair's_order": {"agree": 45, "disagree": 0}, "mean_difference": -0.025, "mean_absolute_difference_as_percent_of_the_mean_size": 3.7, "mean_absolute_difference_in_changes_between_members_as_percent_of_their_mean_size": 4.9}, "PBEsol against r²SCAN": {"on_each_member's_sign": {"agree": 10, "disagree": 0}, "on_each_pair's_order": {"agree": 45, "disagree": 0}, "mean_difference": 0.093, "mean_absolute_difference_as_percent_of_the_mean_size": 8.2, "mean_absolute_difference_in_changes_between_members_as_percent_of_their_mean_size": 10.2}, "RPBE against r²SCAN": {"on_each_member's_sign": {"agree": 9, "disagree": 1}, "on_each_pair's_order": {"agree": 44, "disagree": 1}, "mean_difference": 0.221, "mean_absolute_difference_as_percent_of_the_mean_size": 9.0, "mean_absolute_difference_in_changes_between_members_as_percent_of_their_mean_size": 8.0}}}, {"quantity": "the static binding energy of an interstitial guest to the vacancy, positive where they attract, in eV", "methods_and_checks": ["Calculated in VASP, in an ideal crystal, at r²SCAN's structures, which began from learned potentials' searches. The other methods are single points. We found no sound measurement for this sort of guest and host, so these values are unchecked."], "members": [{"member": "H", "r²SCAN": 0.87, "r²SCAN+rVV10": 0.89, "PBEsol": 0.85, "RPBE": 0.83}, {"member": "He", "r²SCAN": 3.02, "r²SCAN+rVV10": 3.06, "PBEsol": 2.86, "RPBE": 2.89}, {"member": "B", "r²SCAN": 1.71, "r²SCAN+rVV10": 1.81, "PBEsol": 1.97, "RPBE": 1.7}, {"member": "C", "r²SCAN": 1.86, "r²SCAN+rVV10": 1.87, "PBEsol": 1.73, "RPBE": 1.69}, {"member": "N", "r²SCAN": 1.2, "r²SCAN+rVV10": 1.26, "PBEsol": 1.4, "RPBE": 1.25}, {"member": "O", "r²SCAN": 1.64, "r²SCAN+rVV10": 1.68, "PBEsol": 1.71, "RPBE": 1.65}, {"member": "P", "r²SCAN": 5.55, "r²SCAN+rVV10": 5.7, "PBEsol": 5.87, "RPBE": 5.39}, {"member": "S", "note": "In the lowest interstitial at least one of the host's atoms has left its own site, which may take a high barrier. The values assume that such an atom stays near, though it may go off altogether and leave the guest with a vacancy. By the quicker settings, the guest in the undisturbed crystal lies about 0.5 eV higher, and would have a higher solution energy, a stronger binding to vacancies and perhaps a lower barrier, by up to that much. Its own record lists a doubt.", "r²SCAN": 5.67, "r²SCAN+rVV10": 5.83, "PBEsol": 6.02, "RPBE": 5.48}, {"member": "Cl", "note": "In the lowest interstitial at least one of the host's atoms has left its own site, which may take a high barrier. The values assume that such an atom stays near, though it may go off altogether and leave the guest with a vacancy. Its own record lists a doubt.", "r²SCAN": 5.55, "r²SCAN+rVV10": 5.71, "PBEsol": 5.93, "RPBE": 5.37}, {"member": "Ar", "note": "In the lowest interstitial at least one of the host's atoms has left its own site, which may take a high barrier. The values assume that such an atom stays near, though it may go off altogether and leave the guest with a vacancy. Its own record lists a doubt.", "r²SCAN": 5.34, "r²SCAN+rVV10": 5.48, "PBEsol": 5.58, "RPBE": 5.14}], "agreement": {"margin": 0.03, "all methods": {"on_each_member's_sign": {"agree": 10, "disagree": 0}, "on_each_pair's_order": {"agree": 42, "disagree": 1, "too_close_to_tell": 2}}, "r²SCAN+rVV10 against r²SCAN": {"on_each_member's_sign": {"agree": 10, "disagree": 0}, "on_each_pair's_order": {"agree": 44, "disagree": 0, "too_close_to_tell": 1}, "mean_difference": 0.088, "mean_absolute_difference_as_percent_of_the_mean_size": 2.7, "mean_absolute_difference_in_changes_between_members_as_percent_of_their_mean_size": 3.1}, "PBEsol against r²SCAN": {"on_each_member's_sign": {"agree": 10, "disagree": 0}, "on_each_pair's_order": {"agree": 42, "disagree": 1, "too_close_to_tell": 2}, "mean_difference": 0.151, "mean_absolute_difference_as_percent_of_the_mean_size": 6.6, "mean_absolute_difference_in_changes_between_members_as_percent_of_their_mean_size": 10.0}, "RPBE against r²SCAN": {"on_each_member's_sign": {"agree": 10, "disagree": 0}, "on_each_pair's_order": {"agree": 43, "disagree": 0, "too_close_to_tell": 2}, "mean_difference": -0.102, "mean_absolute_difference_as_percent_of_the_mean_size": 3.5, "mean_absolute_difference_in_changes_between_members_as_percent_of_their_mean_size": 4.7}}}]}